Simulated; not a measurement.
{"reaction": "WCl5 + Si(NH2)4 → W(NHSi(NH2)3)Cl4 + HCl", "site": "Si(NH2)4 stands for an amino group. The surface is silicon nitride.", "what": "Exchange. It breaks W–Cl and H–N, and makes W–N and H–Cl.", "about": "In area-selective deposition, unwanted growth often starts at a few sites or flaws of the surface that should stay bare. This is one first reaction at such a site, of a precursor, a fragment of one, an inhibitor, a co-reactant or a by-product. The second reactant is a small molecule that stands for one site of a surface, and its other groups only cap the bonds that would go on into the solid. It's free in the gas, so it lacks the solid's stiffness, crowding and neighbouring sites, and a cap that bends round and binds can set a value or a trend. Each molecule is taken as a monomer, though some dimerise, as many of Al's do. The entropies and rates are those of two free molecules, so they don't give a chance of sticking to a surface. The reaction was listed by rule, so the same pair may react faster in another way, and its molecules may never have been made. A complex may be held by a cap, and needn't be the lowest. Formulas show which atoms were joined at the start, and no multiple bonds.", "method": {"program": "PySCF 2.15.1, in Gaussian basis sets with density fitting. Elements beyond Kr have scalar-relativistic core potentials, and lighter ones no relativity.", "search": "The learned potential OrbMol-v2 searched each molecule's shapes, conformers and spins. It sought the path from random guesses with the bonds half made, and by drawing the free molecules together, and followed each saddle down on both sides. Isomers of one complex are taken to interconvert freely.", "structures": "The lowest few forms of each molecule and the lowest path's saddles were relaxed in ωB97X-D3(BJ), in def2-TZVP with def2-SVP on C and H. So were that path's intermediates, and the reactants' complex and the deepest one where the potential binds them by over 34 kJ/mol, in one whole spin. That functional also gave the harmonic vibrations (by finite differences), the dipoles, the Mayer bond orders and the Hirshfeld charges, whose free atoms are spherical, spin-restricted Hartree–Fock ones. A structure that is marked as repeated is ωB97X-V's instead, as are its vibrations.", "energies": "Single points on those structures in def2-TZVPD, with no counterpoise correction. ωB97M-V is the main method, and each molecule has the spin that is lowest in it. Open shells are unrestricted, and so is a singlet saddle, pair's complex or molecule with a partly filled d shell, where ωB97X-D3(BJ) finds that lower. Those states were tested for stability only in that functional, from which the others start. The d⁰ molecules of Cr, Ru and Os were tested too, unless a doubt says otherwise, but are taken as open shells only where all four functionals prefer that by 8 kJ/mol or more, since exact exchange favours it. Other singlet molecules are restricted and untested. r²SCAN has no exact exchange, and usually puts barriers too low. Spin–orbit coupling is left out, but for the levels of free O, OH and halogen atoms, which are from separate first-order PBE0 runs in our DFT code.", "thermal_terms": "Ideal gases at 1 bar, of rigid rotors with unscaled harmonic vibrations, each in one conformer. The entropy of modes under about 100 cm⁻¹ is damped by Grimme's formula. All the methods share these terms.", "rates": "Transition-state theory from the free reactants over each saddle, with Eckart's tunnelling. That is in series with their meeting, as hard spheres 5 Å across, and with the products' parting, by detailed balance with such a meeting (or for a single product, with its falling apart at kT/h). They're forward rates, in the limit of high pressure, with any complex in a steady state. An error of 10 kJ/mol changes one eightfold at 300 °C. The shared entropies' error can be tenfold too, and isn't in the spread."}, "known_errors": ["Against measurements on small molecules, ωB97M-V missed three of our five marks. Its reaction enthalpies are off by 7 kJ/mol on average (8%) in 27 cases with no transition metal, which passed, and by 20 (24%) in 14 with one, which missed. Its 16 rates of abstraction are off threefold on average, which passed. Its 12 other rates are off twentyfold, and their changes between like cases by 106%, which missed. The worst are its only two of transition metals: Ti(NMe2)4 with NH3 is ten million times too slow, for no known reason, and Fe(CO)4 with H2, which changes spin, 20,000 times too fast. Its 20 activation energies are off by 7 kJ/mol (42%), which missed. In that order CCSD(T), which lacks that Ti case, is off by 6%, 16%, elevenfold, eightfold and 21%. Four more cases have no calculated rate. Nearly all the rates are of silanes and germanes, and none is of Mo, W, Ru, Rh or Ir, nor of an exchange between centres, a silylation, an addition to an oxo or a transfer of O.", "In 47 random cases with a rate, most of them small, a separate search from other random starts gave one over ten times higher in 1 (2%), by 300,000 times, and over ten times lower in 2.", "DFT refines only the potential's lowest saddle for a stage, unless that fails. ", "No site's model was checked against a measurement on a surface. So a small difference between two sites may be chance."], "molecules": {"WCl5": {"spin": "doublet", "reacting_bonds": ["W–Cl 2.30 Å, order 1.10"], "charges_e": ["W +0.51"], "dipole_D": 0.77, "symmetry_number": 6}, "Si(NH2)4": {"spin": "singlet", "reacting_bonds": ["H–N 1.01 Å, order 0.95"], "dipole_D": 0.01, "symmetry_number": 4}, "W(NHSi(NH2)3)Cl4": {"spin": "doublet", "reacting_bonds": ["W–N 1.93 Å, order 1.21"], "charges_e": ["W +0.52"], "dipole_D": 8.13, "symmetry_number": 1}, "HCl": {"spin": "singlet", "reacting_bonds": ["H–Cl 1.28 Å, order 0.99"], "dipole_D": 1.26, "symmetry_number": 1}}, "reaction_enthalpy_at_298_K_kJ_mol": {"ωB97M-V": -81.8, "PW6B95-D3(BJ)": -72.0, "PBE0-D3(BJ)": -72.2, "r²SCAN-D4": -64.9, "range": "16.9 kJ/mol, 23% of their mean size", "signs": "agree"}, "of_which_zero_point_kJ_mol": -6.2, "reaction_entropy_at_298_K_J_mol_K": -26.0, "ωB97M-V_reaction_free_energy_at_1_bar_kJ_mol": {"100 °C": -71.7, "200 °C": -68.5, "300 °C": -65.4, "400 °C": -62.2}, "paths": [{"whole_spin": "doublet", "tries": 260, "path": "The lowest that one search found. A lower one may exist.", "another_search": "Those tries were in two searches, and the other's path is 0.1 powers of ten slower at 300 °C in ωB97M-V.", "stages": [{"repeated": "So it was repeated in ωB97X-V, which gave any structure and vibrations here.", "saddle_between": "the reactants' complex and an intermediate that of the reacting bonds has only the old H–N and the new W–N, by descents on the potential, whose saddle is like this one", "imaginary_mode_cm-1": "54i", "enthalpy_over_the_free_reactants_at_298_K_kJ_mol": {"ωB97M-V": -22.6, "PW6B95-D3(BJ)": -19.4, "PBE0-D3(BJ)": -24.1, "r²SCAN-D4": -12.7, "range": "11.4 kJ/mol, 58% of their mean size", "signs": "agree"}, "of_which_zero_point_kJ_mol": 9.1, "entropy_at_298_K_J_mol_K": -188.2, "parting": ["W–Cl 3.88 Å, order 0.09", "H–N 1.05 Å, order 0.80"], "forming": ["W–N 2.26 Å, order 0.57", "H–Cl 2.09 Å, order 0.19"], "other_bonds_between_the_two": ["W–N 2.21 Å, order 0.65", "Cl–Si 3.24 Å, order 0.15"], "charge_on_the_first_reactants_atoms_e": -0.39, "spin_on_them": 0.96, "structure_Å": "W 0.00 0.00 0.00; Cl 1.22 1.88 0.32; Cl -2.08 -0.98 -0.32; Cl 1.39 -1.58 0.79; Cl 2.58 1.06 -2.70; Cl -0.87 0.48 2.08; N -0.54 1.11 -1.82; H 0.22 1.78 -2.00; H -1.44 1.61 -1.78; Si -0.39 -0.19 -3.09; N 0.32 0.21 -4.55; H -0.19 0.28 -5.42; H 1.26 0.60 -4.54; N -1.88 -0.89 -3.44; H -2.54 -1.22 -2.75; H -2.08 -1.21 -4.37; N 0.64 -1.05 -1.90; H 0.63 -2.06 -1.88; H 1.60 -0.68 -2.08"}, {"repeated": "So it was repeated in ωB97X-V, which gave any structure and vibrations here. ", "saddle_between": "an intermediate that of the reacting bonds has only the old H–N and the new W–N and the products' complex, by descents on the potential, whose saddle is like this one", "imaginary_mode_cm-1": "45i", "enthalpy_over_the_free_reactants_at_298_K_kJ_mol": {"ωB97M-V": -47.1, "PW6B95-D3(BJ)": -45.2, "PBE0-D3(BJ)": -54.8, "r²SCAN-D4": -49.0, "range": "9.6 kJ/mol, 20% of their mean size", "signs": "agree"}, "of_which_zero_point_kJ_mol": 7.0, "entropy_at_298_K_J_mol_K": -191.6, "parting": ["W–Cl 4.08 Å, order 0.07", "H–N 1.09 Å, order 0.70"], "forming": ["W–N 2.16 Å, order 0.70", "H–Cl 1.91 Å, order 0.31"], "other_bonds_between_the_two": ["W–N 2.23 Å, order 0.60", "Cl–Si 3.36 Å, order 0.13"], "charge_on_the_first_reactants_atoms_e": -0.42, "spin_on_them": 0.96, "structure_Å": "W 0.00 0.00 0.00; Cl 1.64 1.43 -0.65; Cl -0.68 1.46 1.59; Cl 0.54 -1.54 1.56; Cl -3.87 0.96 0.85; Cl 0.80 -1.49 -1.66; N -1.91 -1.26 -3.21; H -0.96 -1.57 -3.35; H -2.58 -1.76 -3.76; Si -2.42 -0.39 -1.86; N -1.28 0.98 -1.53; H -1.80 1.72 -1.04; H -0.80 1.39 -2.33; N -4.05 -0.10 -2.02; H -4.53 -0.10 -2.90; H -4.55 0.32 -1.23; N -1.92 -0.97 -0.22; H -2.63 -0.42 0.42; H -1.96 -1.96 -0.01"}]}], "rates": {"°C": [100, 200, 300, 400], "log10_rate_constant_cm3_per_molecule_and_s": {"ωB97M-V": [-13.2, -13.7, -14.1, -14.3], "PW6B95-D3(BJ)": [-13.6, -14.1, -14.4, -14.6], "PBE0-D3(BJ)": [-12.9, -13.6, -14.0, -14.2], "r²SCAN-D4": [-14.5, -14.8, -15.0, -15.1], "range": [1.6, 1.2, 1.0, 0.9]}, "ωB97M-V_log10_chance_per_collision": [-3.6, -4.2, -4.6, -4.9], "ωB97M-V_limited_at_300_°C_by": "a saddle", "ωB97M-V_tunnelling_factor_at_the_highest_saddle": [1.0, 1.0, 1.0, 1.0]}, "doubts": ["An open 5d shell has strong spin–orbit coupling, which is left out, and can move these energies by tens of kJ/mol.", "Some of these results are doubtful; see the notes after them."], "notes_on_the_results": {"doubts": ["In the product the new group has bent back and binds the metal again (W–N 2.25 Å, order 0.52), which lowers its enthalpy and entropy. A surface may not allow that, unless it's by a neighbouring group of the site itself.", "The highest saddle is also held by another of the model's groups (W–N 2.21 Å, order 0.65). Unless that is a neighbouring group of the site itself, a surface may not offer it, so the saddle may lie too low.", "Only one of the two searches found the lowest saddle, and it found no other near it. So this pair's saddles are easily missed, and a far lower one may exist.", "Its highest saddle lies below the free reactants in electronic energy, where transition-state theory overstates the rate. No barrier was sought on the way into the complex before it."]}, "run_times": ["search over shapes, conformers and spins, with the learned potential OrbMol-v2, 4 runs (2 to 17 atoms): 10 to 79 s each on 4 vCPUs (AMD EPYC, Intel Xeon).", "ωB97X-D3(BJ) relaxations and vibrations, and single points in four functionals, in PySCF, 2 runs (6 to 17 atoms): 1,793 to 4,067 s each on 16 vCPUs (AMD EPYC).", "ωB97X-D3(BJ) relaxations and vibrations, and single points in four functionals, in PySCF (13 atoms): 249 s on 8 vCPUs (AMD EPYC).", "ωB97X-D3(BJ) relaxations and vibrations, and single points in four functionals, in PySCF (2 atoms): 8 s on 4 vCPUs (AMD EPYC).", "search for a reaction's path, with the learned potential OrbMol-v2, 2 runs (19 atoms): 700 to 749 s each on 16 vCPUs (AMD EPYC).", "ωB97X-D3(BJ) saddle search and vibrations, and single points in four functionals, in PySCF, 3 runs (19 atoms): 3,525 to 12,239 s each on 32 vCPUs (AMD EPYC, Intel Xeon).", "ωB97X-V saddle search and vibrations, and single points in four functionals, in PySCF, 3 runs (19 atoms): 4,021 to 4,220 s each on 32 vCPUs (AMD EPYC).", "ωB97X-D3(BJ) relaxation of a complex, its vibrations, and single points in four functionals, in PySCF, 3 runs (19 atoms): 3,782 to 6,924 s each on 32 vCPUs (AMD EPYC, Intel Xeon).", "ωB97X-V relaxation of a complex, its vibrations, and single points in four functionals, in PySCF (19 atoms): 9,476 s on 32 vCPUs (Intel Xeon)."]}